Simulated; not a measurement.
{"material": "amorphous Si₄₂Y₃₀Al₂₈ oxynitride with 11% N", "family": "silicate, aluminate and oxynitride glasses", "design": {"Al": 28, "Mg": 0, "Sr": 0, "La": 0, "Y": 30, "Sc": 0, "Ta": 0, "Ti": 0, "nitrogen": 11}, "nominal_atomic_percent": {"Si": 16.02, "Y": 11.45, "Al": 10.68, "O": 55.04, "N": 6.8}, "method": "One small cell of this glass, which a learned potential quenched from the melt. r²SCAN in the DFT code relaxed the atoms without spin, in a cell whose volume the potential had set, and HSE06 was run on the result. A gap lies between a cell's highest filled and lowest empty levels at Γ, so tail and defect states count. The formation energy is from the elements' crystals and O₂ and N₂ molecules, with no correction. The quench is many orders of magnitude faster than any real melt's, and the glass has no hydrogen or pores, so a deposited film may be denser or lighter. This composition may crystallise, unmix or lose nitrogen when it is really melted.", "check_against_measurements": "None of these values has been checked against measurements.", "atoms_in_the_cell": {"Al": 9, "N": 6, "O": 44, "Si": 13, "Y": 9}, "shows_crystalline_order": false, "formation_energy_ev_per_atom": -2.989, "r2scan_gap_ev": 3.917, "hse06_gap_ev": 4.82, "relaxation": {"converged": true, "steps": 5, "energy_change_ev": -0.111, "largest_force_left_ev_per_angstrom": 0.053}, "structure_from_the_learned_potential": {"cubic_cell_side_angstrom": 10.148, "positions_angstrom": {"Al": [[4.032, 4.522, 1.773], [5.294, 1.226, 6.623], [0.291, 4.582, 5.569], [5.264, 7.559, 4.926], [0.497, 5.264, 9.555], [9.366, 9.92, 3.781], [8.403, 6.088, 7.139], [2.338, 4.52, 3.611], [0.461, 7.821, 5.74]], "N": [[9.087, 2.364, 8.258], [3.578, 5.599, 7.585], [1.182, 6.149, 5.896], [5.594, 3.967, 2.801], [8.633, 9.743, 9.512], [8.886, 7.746, 6.465]], "O": [[1.88, 6.445, 9.686], [8.75, 4.69, 6.067], [7.577, 4.17, 10.002], [6.577, 0.448, 7.596], [3.248, 1.96, 10.077], [6.979, 1.672, 9.866], [6.304, 8.543, 5.905], [8.212, 7.074, 0.903], [4.133, 2.196, 7.503], [3.003, 5.831, 2.58], [8.697, 10.049, 2.079], [3.251, 4.611, 5.16], [6.731, 3.164, 7.647], [8.028, 8.511, 3.922], [3.623, 7.258, 5.391], [5.956, 6.512, 1.991], [3.53, 9.234, 1.04], [4.196, 0.346, 5.508], [8.503, 0.159, 5.447], [4.377, 7.467, 9.394], [5.352, 1.158, 3.162], [0.63, 4.206, 3.873], [7.703, 2.5, 3.707], [5.073, 8.736, 3.544], [0.555, 2.894, 6.268], [0.259, 1.275, 3.778], [9.952, 4.905, 1.012], [6.09, 5.987, 4.603], [0.181, 6.983, 2.497], [8.131, 5.249, 2.839], [6.728, 5.955, 7.696], [5.839, 2.51, 5.351], [0.778, 9.311, 0.679], [3.75, 9.997, 8.6], [2.84, 3.278, 2.402], [2.851, 0.05, 3.432], [1.159, 3.888, 8.769], [9.483, 6.196, 8.6], [1.659, 1.407, 7.963], [5.975, 9.373, 9.998], [0.66, 8.88, 4.301], [4.252, 5.096, 0.083], [0.073, 1.641, 0.912], [1.168, 9.008, 6.887]], "Si": [[7.097, 0.215, 9.14], [3.416, 6.095, 9.167], [4.324, 9.059, 9.812], [7.856, 8.738, 5.569], [2.853, 5.98, 6.094], [9.175, 6.124, 1.831], [4.404, 0.037, 3.913], [9.576, 0.13, 0.688], [0.538, 2.669, 7.945], [6.466, 5.417, 3.093], [6.075, 2.569, 3.668], [7.661, 2.917, 9.002], [3.205, 1.431, 8.59]], "Y": [[9.475, 3.034, 2.524], [5.328, 4.505, 6.622], [8.245, 2.351, 6.109], [6.905, 8.606, 2.029], [2.064, 7.928, 2.395], [1.639, 0.52, 5.479], [6.538, 5.996, 9.864], [0.074, 8.356, 8.676], [2.238, 1.245, 1.603]]}}, "structure_relaxed_by_dft": {"cubic_cell_side_angstrom": 10.148, "positions_angstrom": {"Al": [[4.026, 4.513, 1.765], [5.3, 1.234, 6.632], [0.294, 4.574, 5.585], [5.259, 7.581, 4.947], [0.492, 5.265, 9.557], [9.365, 9.925, 3.769], [8.408, 6.087, 7.134], [2.347, 4.515, 3.613], [0.475, 7.813, 5.722]], "N": [[9.066, 2.391, 8.264], [3.59, 5.598, 7.588], [1.182, 6.14, 5.924], [5.579, 3.986, 2.822], [8.635, 9.741, 9.499], [8.909, 7.75, 6.473]], "O": [[1.878, 6.448, 9.689], [8.75, 4.683, 6.065], [7.54, 4.166, 10.009], [6.571, 0.448, 7.601], [3.269, 1.965, 10.077], [6.964, 1.666, 9.874], [6.323, 8.53, 5.928], [8.207, 7.07, 0.911], [4.108, 2.181, 7.492], [2.993, 5.822, 2.563], [8.694, 10.047, 2.074], [3.26, 4.626, 5.157], [6.71, 3.146, 7.657], [8.031, 8.5, 3.92], [3.624, 7.257, 5.402], [5.951, 6.531, 2.002], [3.516, 9.249, 1.025], [4.231, 0.359, 5.492], [8.534, 0.15, 5.439], [4.363, 7.467, 9.403], [5.34, 1.183, 3.15], [0.64, 4.191, 3.892], [7.712, 2.475, 3.648], [5.107, 8.755, 3.556], [0.572, 2.878, 6.291], [0.263, 1.276, 3.755], [9.938, 4.913, 1.015], [6.082, 6.007, 4.609], [0.162, 6.976, 2.52], [8.118, 5.27, 2.851], [6.736, 5.931, 7.693], [5.888, 2.496, 5.348], [0.781, 9.333, 0.695], [3.734, 9.992, 8.597], [2.847, 3.271, 2.408], [2.861, 0.053, 3.431], [1.157, 3.89, 8.777], [9.482, 6.196, 8.604], [1.633, 1.392, 8.022], [5.969, 9.37, 9.991], [0.659, 8.892, 4.289], [4.257, 5.086, 0.077], [0.058, 1.643, 0.906], [1.184, 9.019, 6.852]], "Si": [[7.094, 0.215, 9.137], [3.414, 6.089, 9.17], [4.316, 9.056, 9.798], [7.873, 8.738, 5.576], [2.851, 5.976, 6.097], [9.167, 6.124, 1.837], [4.415, 0.046, 3.903], [9.57, 0.129, 0.685], [0.528, 2.665, 7.969], [6.454, 5.441, 3.102], [6.09, 2.575, 3.657], [7.634, 2.91, 9.012], [3.196, 1.424, 8.598]], "Y": [[9.481, 3.032, 2.517], [5.348, 4.523, 6.622], [8.236, 2.37, 6.137], [6.927, 8.609, 2.033], [2.035, 7.902, 2.357], [1.64, 0.524, 5.453], [6.543, 5.993, 9.865], [0.087, 8.34, 8.621], [2.229, 1.219, 1.577]]}}, "run_times": ["a learned potential's quench at 7 K/ps in LAMMPS, 4 melts to a run, 4 runs (401 atoms): 3,252 to 3,910 s each on 4 vCPUs (AMD EPYC, Intel Xeon).", "a learned potential's quench of 6 small cells in LAMMPS (79 atoms): 222 s on 4 vCPUs (AMD EPYC).", "r²SCAN relaxation, 6 runs (76 to 81 atoms): 20 to 32 s each on 16 vCPUs (AMD EPYC, Intel Xeon).", "r²SCAN single point, 6 runs (76 to 81 atoms): 5 to 27 s each on 16 vCPUs (AMD EPYC, Intel Xeon).", "HSE06 single point, 6 runs (76 to 81 atoms): 13 to 36 s each on 16 vCPUs (AMD EPYC, Intel Xeon)."]}